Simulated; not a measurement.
{"formula": "Rb4RhAsCl12", "space_group": "P4/mmm", "property": "magnetic ground state among collinear orders", "method": {"name": "r²SCAN+rVV10", "program": "dft", "known_error": "On oxides and halides that come out as metals without a U in our tests, it told rightly whether a magnet has a net moment or is an antiferromagnet in 25 of 44, and gave moments to 32 of 38 that have no magnetic order. Its competing phases and elements may have used any of our builds. Put on one zero, their energies agreed within 0.13 meV per atom in nine of ten, but about one magnetic run in fifty ended in another state."}, "notes": ["The moments are spins alone, and a site's is that within a sphere whose radius is about 0.4 of its atom's shortest bond.", "Without a U, r²SCAN+rVV10 can turn an insulating oxide or halide with moments into a metal.", "r²SCAN+rVV10 can give a metal moments that are too large, or that the real one lacks, and can choose the wrong order."], "caution": "Some of these results are doubtful; see the notes after them.", "structure": {"cell": {"a": 6.9, "c": 9.841}, "sites": [["Rb", "4i", 0, 0.5, 0.2348], ["Rh", "1a", 0, 0, 0], ["As", "1d", 0.5, 0.5, 0.5], ["Cl", "2g", 0, 0, 0.2393], ["Cl", "2h", 0.5, 0.5, 0.2656], ["Cl", "4j", 0.2399, 0.2399, 0], ["Cl", "4k", 0.2635, 0.2635, 0.5]], "relaxed_in": "r²SCAN+rVV10", "starting_structure": "a guess, made by putting other elements into another crystal's structure, and relaxing or resizing it with learned potentials"}, "values": {"magnetic_order": "ferromagnetic", "kind_of_order_is_decided_in_this_method": false, "net_moment_μB_per_formula_unit": 0.24, "magnetisation_T": 0.006, "site_moments_μB": {"Rh": 0.16}, "spin_polarisation_at_fermi_level_percent": -47, "list_of_orders": [{"order": "parallel spins", "energy_meV_per_magnetic_atom": 0}, {"order": "spins opposed in all of the Rh–Rh pairs at 9.84 Å", "energy_meV_per_magnetic_atom": 0.7}, {"order": "no moments", "energy_meV_per_magnetic_atom": 6.2}]}, "ground_state": {"method": "r²SCAN+rVV10", "program": "dft", "energy_above_hull_meV_per_atom": 0}, "notes_on_the_results": {"notes": ["By their coarse meshes of k-points, the list's energies can be several meV off.", "The polarisation is averaged over about 0.1 eV, and is negative since it favours the minority spin.", "The magnetic order is undecided, since the lowest states are too close to rank with confidence. The values are for one of them.", "No state is clearly lower than this one, of those found from nine collinear starts. The list's distances and energies, per Rh, are from rougher runs with fewer k-points, on the structure relaxed from parallel spins. With the full k-points, and relaxed only where that promised a gain, the best other state lies within 0.1 meV per Rh of it.", "The ground state's Fermi level lies about 0.4 eV below a gap of about 1.6 eV, with 2 holes between them for every 18 atoms."]}}